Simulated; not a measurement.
{"series": "Pairs of La on a site of Hf with a defect on a site of Hf in polar Hf0.5Zr0.5O2 with its cations ordered, at the charge -2", "what_changes": "the partner", "about": "These values are gathered from the members' own records, and the series may have further members that aren't given here. A pair of members is compared in the methods that have both. The methods disagree on it if two put it in opposite orders, each by more than any stated margin, and it's otherwise too close to tell if one is within that margin. Signs are counted likewise. A percentage is null where the mean size is within the margin. Agreement between methods doesn't show that they're right.", "quantities": [{"quantity": "the relaxation volume with the Fermi level tied to the valence band's edge, in Å³", "methods_and_checks": ["Plane-wave PAW DFT, from supercells' stresses, with each method on its own lattice. Against measurements, and as a share of their mean size, HSE06 missed the volumes of 12 dopants in Si, Ge, GaAs and diamond by 20% on average, the pressure shifts of 16 levels in Si, Ge, GaAs and InP by 19%, and the traceless dipoles of 6 defects in Si and diamond by 26%, with every clear sign right. Most of those levels' shifts are largely the band's own. No other host was checked, and so no oxide or nitride."], "members": [{"member": "Al on a site of Hf", "HSE06": 10.0, "DD-r²SCAN": 10.0, "r²SCAN": 10.2}, {"member": "Ta on a site of Hf", "HSE06": 13.8, "DD-r²SCAN": 14.1, "r²SCAN": 14.2}, {"member": "Ti on a site of Hf", "note": "In the search this pair lay above its separated parts at every Fermi level, so it isn't bound, and would last only while they can't move.", "HSE06": 14.3, "DD-r²SCAN": 14.6, "r²SCAN": 14.7}, {"member": "Y on a site of Hf", "note": "In the search this pair lay above its separated parts at every Fermi level, so it isn't bound, and would last only while they can't move.", "HSE06": 22.6, "DD-r²SCAN": 23.1, "r²SCAN": 23.3}], "agreement": {"margin": 0.7, "all methods": {"on_each_member's_sign": {"agree": 4, "disagree": 0}, "on_each_pair's_order": {"agree": 5, "disagree": 0, "too_close_to_tell": 1}}, "DD-r²SCAN against HSE06": {"on_each_member's_sign": {"agree": 4, "disagree": 0}, "on_each_pair's_order": {"agree": 5, "disagree": 0, "too_close_to_tell": 1}, "mean_difference": 0.275, "mean_absolute_difference_as_percent_of_the_mean_size": 1.8, "mean_absolute_difference_in_changes_between_members_as_percent_of_their_mean_size": 3.9}, "r²SCAN against HSE06": {"on_each_member's_sign": {"agree": 4, "disagree": 0}, "on_each_pair's_order": {"agree": 5, "disagree": 0, "too_close_to_tell": 1}, "mean_difference": 0.425, "mean_absolute_difference_as_percent_of_the_mean_size": 2.8, "mean_absolute_difference_in_changes_between_members_as_percent_of_their_mean_size": 3.9}}}]}